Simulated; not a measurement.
{"material": "R-3m GeSb₂Te₄(0001) on Fddd RuGa₂(010)", "family": "junctions of semiconductors and insulators", "design": {"substrate": "RuGa2", "film": "GeSb2Te4", "fit": 1}, "method": "One abrupt interface between two stoichiometric slabs in vacuum, at 0 K, with the film strained to the substrate. Indices are on the axes of each space group's standard setting. Each crystal was relaxed beforehand in r²SCAN+rVV10 in VASP. The learned potential PET-MAD ranked its faces and endings, and with D3 chose the arrangement, and but for magnetic metals and some other magnets set the film's thinning and inner displacements and each slab's far face, which DFT holds as they are. r²SCAN+rVV10 in our DFT code (PAW, 480 eV, dipole correction) relaxed up to 6 Å on each side of the interface, and the same atoms of each slab alone, for up to three pairs of endings. The values are those of the pair with the highest work of separation less the cost of its two cuts, which is the potential's less what the bare slabs gain in DFT. Band edges are those of the unstrained bulk crystals in HSE06, plus any spin–orbit shift, lined up by the atoms' potentials in each slab's middle, and followed to the interface along any field there. The spin–orbit shifts of RuGa₂ and GeSb₂Te₄ are HSE06's own, on that build. They're how far the whole zone's edges move, against the mean potential, when the coupling is turned on.", "check_against_measurements": {"summary": "The valence offsets were compared with published measurements on 103 pairs, whatever face was measured, and the conduction offsets on 40, many of them derived from measured gaps. They were 0.91 and 0.93 eV off (root mean square). Half of the valence offsets were within 0.38 eV, but 19 missed by over 1 eV, and the worst by 3.9 eV. Sorted afterwards, those with a face that is said to be made neutral by a partly filled plane, or with a warning of a field, did no better than predicting no change, and those with a gap of over 6 eV were about 1.2 eV off. The work and the dipole are unchecked. About a fifth of the library was added after this comparison: most of its magnets, ordered alloys and semimetals, every crystal of over 24 atoms, and those with Pr, Nd or a noble gas.", "properties": {"valence offset": {"bar": "missed, with a mean error in a change of 0.92 eV, against a bar of 0.35 and 1.76 for predicting no change", "least_change_taken_as_resolved": "0.95 eV"}, "conduction offset": {"bar": "missed, with a mean error in a change of 0.70 eV, against a bar of 0.35 and 1.42 for predicting no change", "least_change_taken_as_resolved": "0.95 eV"}}}, "known_limit": "Our DFT code often warns that a k-mesh, which is shifted off Γ, lacks the crystal's symmetry. For 107 bulk crystals with that warning, the HSE06 gaps were within 0.1 eV of VASP's. Its effect on the slabs is untested.", "warnings": ["GeSb₂Te₄ is a small ordered cell, which stands for a crystal whose mixed atoms are usually disordered. Its gap and band edges may differ from a random one's by a few tenths of an eV.", "Nothing tests how far the two crystals would react in time, or whether this interface could be grown. Other faces, endings or oxygen contents can give very different values."], "caution": "Some of these results are doubtful; see the notes after them.", "substrate": {"formula": "RuGa2", "space_group": "Fddd", "lattice_lengths_A": [4.714, 8.158, 8.668], "face": "(010)", "cells_in_the_ending": 1, "outer_planes_before_relaxing": "Ga, Ru at 0.7 Å, Ga at 1.3 Å, Ga at 2.0 Å", "on_the_relaxed_bare_face": "each element's outermost atom lies at a depth of 0.0 Å for Ga and 0.7 Å for Ru", "hse06_gap_eV": 0.59, "r2scan_rvv10_gap_without_spin_orbit_coupling_eV": 0.28, "spin_orbit_coupling_included": true, "bare_ionisation_energy_eV": 4.74, "bare_electron_affinity_eV": 4.15}, "film": {"formula": "GeSb2Te4", "space_group": "R-3m", "lattice_lengths_A": [4.26, 4.26, 41.25], "face": "(0001)", "cells_in_the_ending": 1, "outer_planes_before_relaxing": "Te, Sb at 1.7 Å", "on_the_relaxed_bare_face": "each element's outermost atom lies at a depth of 0.0 Å for Te, 1.7 Å for Sb and 5.4 Å for Ge", "note": "The lattice lengths are the unstrained crystal's, and the bare levels the strained film's.", "hse06_gap_eV": 0.12, "r2scan_rvv10_gap_without_spin_orbit_coupling_eV": 0.31, "spin_orbit_coupling_included": true, "bare_ionisation_energy_eV": 4.55, "bare_electron_affinity_eV": 4.42}, "fit": "4 cells of GeSb₂Te₄(0001) on 3 of RuGa₂(010), with [11-20] along [30-1], in 61.3 Å² and 155 atoms; the film is strained by +1.7% and −4.2% in the plane and +1.5% along its normal", "values": {"valence_offset_eV": null, "conduction_offset_eV": null, "work_of_separation_J_per_m2": 1.11, "shortest_distance_across_A": 2.6, "interface_dipole_eV": null, "alignment": null}, "standard_errors": {"valence_offset_eV": null, "conduction_offset_eV": null, "interface_dipole_eV": null}, "definitions": {"valence_offset_eV": "The film's valence edge less the substrate's.", "conduction_offset_eV": "The film's conduction edge less the substrate's.", "work_of_separation_J_per_m2": "The energy to part the interface into two relaxed slabs, with the film still strained.", "shortest_distance_across_A": "The shortest distance between an atom of the substrate and one of the film.", "interface_dipole_eV": "How far joining raises the film's levels against the substrate's, from where a common vacuum level puts them.", "standard_errors": "Rough allowances for tied endings, a field in a slab, charge in r²SCAN's bands or a semimetal's gap on the k-mesh. They aren't statistical, and leave out the method's own error."}, "search": ["the learned potential PET-MAD, with D3's dispersion, relaxed 32 placings, and has a work of separation of 1.02 J/m² for this one", "RuGa₂ ends, before relaxing and in one cell of its face, in Ga, Ru at 0.7 Å, Ga at 1.3 Å, Ga at 2.0 Å", "GeSb₂Te₄ ends, before relaxing and in one cell of its face, in Te, Sb at 1.7 Å"], "other_endings": [], "bonding": "shortest distance across 2.60 Å (Te–Ru, the film's atom first); contacts within 1.17 times their covalent radii and 0.7 Å of both atoms' shortest: Te–Ru 4.9 per nm² at 2.60–2.67 Å, Te–Ga 4.9 per nm² at 2.64–3.02 Å", "structure": {"cell_A": [[7.071, 4.334, 0.0], [-7.071, 4.334, 0.0], [0.0, 0.0, 64.0]], "symbols": "Ga Ru Ga Ga Ru Ga Ga Ru Ga Ga Ru Ga Ga Ru Ga Ga Ru Ga Ga Ru Ga Ga Ru Ga Ga Ru Ga Ga Ru Ga Ga Ru Ga Ga Ru Ga Ga Ru Ga Ga Ru Ga Ga Ru Ga Ga Ru Ga Ga Ru Ga Ga Ru Ga Ga Ru Ga Ga Ru Ga Ga Ru Ga Ga Ru Ga Ga Ru Ga Ga Ru Ga Ga Ru Ga Ga Ru Ga Ga Ru Ga Ga Ru Ga Ga Ru Ga Ga Ru Ga Ga Ru Ga Ga Ru Ga Ga Ru Ga Te Sb Te Ge Te Sb Te Te Sb Te Ge Te Sb Te Te Sb Te Ge Te Sb Te Te Sb Te Ge Te Sb Te Te Sb Te Ge Te Sb Te Te Sb Te Ge Te Sb Te Te Sb Te Ge Te Sb Te Te Sb Te Ge Te Sb Te", "substrate_atoms": 99, "positions_from_the_learned_potential_A": [[-2.34, 4.32, 7.76], [-1.17, 6.49, 8.51], [0.02, 4.33, 8.94], [1.19, 6.5, 9.6], [-2.35, 4.33, 10.46], [-1.17, 6.5, 11.03], [0.0, 4.33, 11.76], [1.18, 6.5, 12.45], [-2.36, 4.33, 13.07], [-1.18, 6.5, 13.79], [0.0, 4.33, 14.45], [1.18, 6.5, 15.11], [-2.36, 4.33, 15.83], [-1.18, 6.5, 16.49], [0.0, 4.33, 17.15], [1.18, 6.5, 17.87], [-2.36, 4.33, 18.53], [-1.18, 6.5, 19.19], [0.0, 4.33, 19.91], [1.18, 6.5, 20.57], [-2.36, 4.33, 21.23], [-1.18, 6.5, 21.95], [0.0, 4.33, 22.61], [1.18, 6.5, 23.26], [-2.36, 4.33, 23.99], [-1.18, 6.5, 24.62], [-0.0, 4.33, 25.3], [1.17, 6.5, 26.0], [-2.35, 4.33, 26.62], [-1.15, 6.49, 27.51], [0.05, 4.33, 28.1], [1.2, 6.51, 28.61], [-2.31, 4.3, 29.19], [0.02, 8.65, 7.76], [1.19, 2.16, 8.51], [-4.7, 4.33, 8.94], [-3.53, 6.5, 9.6], [0.0, 8.67, 10.46], [1.18, 2.16, 11.03], [-4.71, 4.33, 11.76], [-3.53, 6.5, 12.45], [-7.07, 4.33, 13.07], [1.18, 2.17, 13.79], [-4.71, 4.33, 14.45], [3.54, 2.17, 15.11], [0.0, 0.0, 15.83], [1.18, 2.17, 16.49], [-4.71, 4.33, 17.15], [3.54, 2.17, 17.87], [0.0, 0.0, 18.53], [1.18, 2.17, 19.19], [-4.71, 4.33, 19.91], [3.54, 2.17, 20.57], [0.0, 0.0, 21.23], [1.18, 2.17, 21.95], [-4.71, 4.33, 22.61], [3.54, 2.17, 23.26], [0.0, 0.0, 23.99], [1.18, 2.17, 24.62], [-4.72, 4.34, 25.27], [-3.53, 6.5, 26.0], [-0.0, 0.01, 26.62], [1.19, 2.18, 27.49], [-4.67, 4.35, 27.99], [3.55, 2.2, 28.62], [0.08, 0.16, 29.16], [2.38, 4.32, 7.76], [3.55, 6.49, 8.51], [4.73, 4.33, 8.94], [-1.17, 2.17, 9.6], [2.36, 4.33, 10.46], [3.54, 6.5, 11.03], [4.72, 4.33, 11.76], [-1.18, 2.17, 12.45], [2.36, 4.33, 13.07], [-3.54, 2.17, 13.79], [4.71, 4.33, 14.45], [-1.18, 2.17, 15.11], [2.36, 4.33, 15.83], [-3.54, 2.17, 16.49], [4.71, 4.33, 17.15], [-1.18, 2.17, 17.87], [2.36, 4.33, 18.53], [-3.54, 2.17, 19.19], [4.71, 4.33, 19.91], [-1.18, 2.17, 20.57], [2.36, 4.33, 21.23], [-3.54, 2.17, 21.95], [4.71, 4.33, 22.61], [-1.18, 2.17, 23.26], [2.36, 4.33, 23.99], [-3.54, 2.17, 24.62], [4.71, 4.34, 25.26], [-1.18, 2.17, 26.01], [2.36, 4.33, 26.63], [3.52, 6.49, 27.44], [4.72, 4.31, 27.97], [-1.24, 2.15, 28.64], [2.43, 4.39, 29.35], [1.68, 1.3, 56.24], [0.56, 7.81, 54.52], [-0.56, 1.3, 52.48], [1.87, 1.3, 50.81], [0.71, 7.8, 49.1], [-3.99, 3.47, 47.06], [1.94, 1.3, 45.34], [0.63, 7.8, 42.32], [-0.52, 1.3, 40.6], [1.85, 1.3, 38.56], [0.69, 7.8, 36.85], [-3.96, 3.5, 35.27], [2.0, 1.33, 33.17], [1.2, 7.41, 31.13], [5.22, 3.47, 56.24], [-2.98, 5.64, 54.52], [2.97, 3.47, 52.48], [5.4, 3.47, 50.81], [-2.83, 5.63, 49.1], [-0.45, 5.64, 47.06], [5.47, 3.47, 45.34], [-2.91, 5.63, 42.32], [3.01, 3.47, 40.6], [5.39, 3.47, 38.56], [-2.85, 5.64, 36.85], [-0.36, 5.65, 35.05], [5.81, 3.64, 32.71], [-2.84, 6.03, 31.15], [-1.85, 3.47, 56.24], [4.09, 5.64, 54.52], [-4.1, 3.47, 52.48], [-1.67, 3.47, 50.81], [4.25, 5.63, 49.1], [-0.45, 1.31, 47.06], [-1.6, 3.47, 45.34], [4.16, 5.63, 42.32], [-4.06, 3.47, 40.6], [-1.68, 3.47, 38.56], [4.22, 5.64, 36.85], [-0.47, 1.43, 35.09], [-1.67, 3.46, 33.18], [-2.38, 1.46, 30.98], [1.68, 5.63, 56.24], [0.56, 3.47, 54.52], [-0.56, 5.64, 52.48], [1.87, 5.64, 50.81], [0.71, 3.47, 49.1], [3.08, 3.47, 47.06], [1.94, 5.63, 45.34], [0.63, 3.47, 42.32], [-0.52, 5.64, 40.6], [1.85, 5.63, 38.56], [0.69, 3.47, 36.85], [3.2, 3.35, 35.11], [2.03, 5.48, 33.36], [0.85, 3.52, 31.6]], "relaxed_positions_A": [[-2.34, 4.32, 7.76], [-1.17, 6.49, 8.51], [0.02, 4.33, 8.94], [1.19, 6.5, 9.6], [-2.35, 4.33, 10.46], [-1.17, 6.5, 11.03], [0.0, 4.33, 11.76], [1.18, 6.5, 12.45], [-2.36, 4.33, 13.07], [-1.18, 6.5, 13.79], [0.0, 4.33, 14.45], [1.18, 6.5, 15.11], [-2.36, 4.33, 15.83], [-1.18, 6.5, 16.49], [0.0, 4.33, 17.15], [1.18, 6.5, 17.87], [-2.36, 4.33, 18.53], [-1.18, 6.5, 19.19], [0.0, 4.33, 19.91], [1.18, 6.5, 20.57], [-2.36, 4.33, 21.23], [-1.18, 6.5, 21.95], [0.0, 4.33, 22.61], [1.18, 6.5, 23.26], [-2.36, 4.33, 23.99], [-1.17, 6.49, 24.65], [0.01, 4.33, 25.31], [1.19, 6.5, 25.99], [-2.35, 4.32, 26.65], [-1.14, 6.47, 27.47], [0.06, 4.31, 28.06], [1.2, 6.49, 28.61], [-2.26, 4.33, 29.24], [0.02, 8.65, 7.76], [1.19, 2.16, 8.51], [-4.7, 4.33, 8.94], [-3.53, 6.5, 9.6], [0.0, 8.67, 10.46], [1.18, 2.16, 11.03], [-4.71, 4.33, 11.76], [-3.53, 6.5, 12.45], [-7.07, 4.33, 13.07], [1.18, 2.17, 13.79], [-4.71, 4.33, 14.45], [3.54, 2.17, 15.11], [0.0, 0.0, 15.83], [1.18, 2.17, 16.49], [-4.71, 4.33, 17.15], [3.54, 2.17, 17.87], [0.0, 0.0, 18.53], [1.18, 2.17, 19.19], [-4.71, 4.33, 19.91], [3.54, 2.17, 20.57], [0.0, 0.0, 21.23], [1.18, 2.17, 21.95], [-4.71, 4.33, 22.61], [3.54, 2.17, 23.26], [0.0, 0.0, 23.99], [1.18, 2.17, 24.65], [-4.71, 4.34, 25.27], [-3.52, 6.49, 26.01], [0.0, 0.01, 26.64], [1.21, 2.17, 27.52], [-4.64, 4.32, 27.93], [3.57, 2.17, 28.71], [0.14, 0.17, 29.18], [2.38, 4.32, 7.76], [3.55, 6.49, 8.51], [4.73, 4.33, 8.94], [-1.17, 2.17, 9.6], [2.36, 4.33, 10.46], [3.54, 6.5, 11.03], [4.72, 4.33, 11.76], [-1.18, 2.17, 12.45], [2.36, 4.33, 13.07], [-3.54, 2.17, 13.79], [4.71, 4.33, 14.45], [-1.18, 2.17, 15.11], [2.36, 4.33, 15.83], [-3.54, 2.17, 16.49], [4.71, 4.33, 17.15], [-1.18, 2.17, 17.87], [2.36, 4.33, 18.53], [-3.54, 2.17, 19.19], [4.71, 4.33, 19.91], [-1.18, 2.17, 20.57], [2.36, 4.33, 21.23], [-3.54, 2.17, 21.95], [4.71, 4.33, 22.61], [-1.18, 2.17, 23.26], [2.36, 4.33, 23.99], [-3.53, 2.16, 24.65], [4.72, 4.33, 25.27], [-1.17, 2.17, 26.02], [2.37, 4.31, 26.68], [3.54, 6.46, 27.46], [4.74, 4.29, 27.96], [-1.22, 2.15, 28.7], [2.42, 4.38, 29.38], [1.51, 1.47, 56.44], [0.38, 7.98, 54.72], [-0.74, 1.48, 52.68], [1.69, 1.48, 51.01], [0.53, 7.98, 49.3], [-4.17, 3.65, 47.26], [1.76, 1.48, 45.54], [0.45, 7.98, 42.52], [-0.7, 1.48, 40.8], [1.68, 1.48, 38.76], [0.51, 7.98, 37.05], [-4.14, 3.66, 35.38], [1.36, 1.16, 33.28], [1.12, 7.29, 31.08], [5.04, 3.64, 56.44], [-3.16, 5.81, 54.72], [2.8, 3.64, 52.68], [5.23, 3.65, 51.01], [-3.0, 5.81, 49.3], [-0.63, 5.82, 47.26], [5.3, 3.64, 45.54], [-3.09, 5.81, 42.52], [2.84, 3.64, 40.8], [5.21, 3.64, 38.76], [-3.02, 5.81, 37.05], [-0.57, 5.81, 35.2], [5.94, 3.88, 32.74], [-2.99, 5.99, 31.28], [-2.03, 3.64, 56.44], [3.92, 5.81, 54.72], [-4.28, 3.64, 52.68], [-1.85, 3.65, 51.01], [4.07, 5.81, 49.3], [-0.63, 1.48, 47.26], [-1.77, 3.64, 45.54], [3.99, 5.81, 42.52], [-4.24, 3.64, 40.8], [-1.86, 3.64, 38.76], [4.05, 5.81, 37.05], [-0.63, 1.67, 35.37], [-1.91, 3.68, 33.12], [-2.44, 1.48, 30.99], [1.51, 5.81, 56.44], [0.38, 3.65, 54.72], [-0.74, 5.81, 52.68], [1.69, 5.81, 51.01], [0.53, 3.64, 49.3], [2.9, 3.65, 47.26], [1.76, 5.81, 45.54], [0.45, 3.64, 42.52], [-0.7, 5.81, 40.8], [1.68, 5.81, 38.76], [0.51, 3.65, 37.05], [3.07, 3.59, 35.39], [1.8, 5.42, 33.59], [0.66, 3.52, 31.67]], "largest_force_eV_per_A": 0.037}, "notes_on_the_results": {"warnings": ["The slab of RuGa₂ carries a field. The values are less sure for that.", "Alone, the slab of RuGa₂ has states deep in its gap, as a face that isn't fully reconstructed does. Its bare levels, the dipole and the work may therefore be far from a real surface's, and so may the line-up where the crystals hardly bond.", "Spin–orbit coupling may close or invert GeSb₂Te₄'s gap, so its edges may be out by a few tenths of an eV.", "The comparison with measurements had no search of the whole zone, and took every spin–orbit shift from r²SCAN, so it doesn't test how the edges of RuGa₂ and GeSb₂Te₄ are found here."], "why_null": "Values of valence_offset_eV, conduction_offset_eV, interface_dipole_eV and alignment that aren't known to be sound are left out."}, "run_times": ["structure search with the learned potential PET-MAD and D3 (155 atoms): 221 s on 16 vCPUs (Intel Xeon).", "r²SCAN+rVV10 potentials and edges of a bulk crystal in our DFT code, 2 runs (6 to 7 atoms): 5 to 18 s each on 16 vCPUs (AMD EPYC, Intel Xeon).", "HSE06 band edges of a bulk crystal in our DFT code, 2 runs (6 to 7 atoms): 21 to 31 s each on 16 vCPUs (AMD EPYC).", "r²SCAN+rVV10 relaxation of a slab in our DFT code, 3 runs (56 to 155 atoms): 79 to 1,290 s each on 16 vCPUs (Intel Xeon).", "r²SCAN+rVV10 single point of a slab in our DFT code (155 atoms): 419 s on 60 vCPUs (Intel Xeon).", "r²SCAN+rVV10 single point of a slab in our DFT code, 2 runs (56 to 99 atoms): 110 to 552 s each on 16 vCPUs (Intel Xeon).", "HSE06 band edges of RuGa₂, at listed points and over the zone, in our DFT code (6 atoms): 14 s on 16 vCPUs (AMD EPYC).", "HSE06 band edges of RuGa₂ over the zone, without and with spin–orbit coupling, each started from r²SCAN, in our DFT code (6 atoms): 83 s on 16 vCPUs (Intel Xeon).", "HSE06 band edges of GeSb₂Te₄, at listed points and over the zone, in our DFT code (7 atoms): 35 s on 16 vCPUs (Intel Xeon).", "HSE06 band edges of GeSb₂Te₄ over the zone, without and with spin–orbit coupling, each started from r²SCAN, in our DFT code (7 atoms): 131 s on 16 vCPUs (Intel Xeon)."]}